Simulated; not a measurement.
{"series": "Paramagnetic pairs with Ge on a site of Al in wurtzite AlN, at the charge +1", "what_changes": "its partner (a small v is a vacancy)", "about": "These values are gathered from the members' own records, and the series may have further members that aren't given here. A pair of members is compared in the methods that have both. The methods disagree on it if two put it in opposite orders, each by more than any stated margin, and it's otherwise too close to tell if one is within that margin. Signs are counted likewise. A percentage is null where the mean size is within the margin. Agreement between methods doesn't show that they're right.", "quantities": [{"quantity": "the principal hyperfine coupling of ²⁷Al, for the shell and along the axis where it's largest in HSE06, in MHz", "methods_and_checks": ["These are calculated by DFT in VASP, in HSE06, a dielectric-dependent PBE0, r²SCAN and PBEsol, all at HSE06's static structure, with no spin–orbit coupling. Even in the hybrids, a small isotropic part can be off by tens of per cent or more for that reason, as each record's tests on radicals show. Each cell has one k-point. For the same spin density a coupling goes as 1/S. Against measured couplings, HSE06's median error in size was 7% for nuclei other than transition-metal guests' own, which passed our check, and 39% for those, which missed it: d³ and d⁵ ions were too small, and the d⁷ and d⁸ ions of Co, Ni and Cu too large."], "members": [{"member": "Be_Al, S = 1/2", "HSE06": -30.1, "DD-PBE0": -30.0, "r²SCAN": -29.6, "PBEsol": -22.7}, {"member": "C_N, S = 1/2", "HSE06": 45.3, "DD-PBE0": 45.4, "r²SCAN": 43.4, "PBEsol": 38.6}, {"member": "Ca_Al, S = 1/2", "HSE06": -28.9, "DD-PBE0": -28.7, "r²SCAN": -27.3, "PBEsol": -20.1}, {"member": "Ge_Al, S = 1/2", "note": "never the lowest charge. In PBEsol this coupling differs between the one k-point and a mesh by 31% of the larger.", "HSE06": 15.2, "DD-PBE0": 15.3, "r²SCAN": 15.4, "PBEsol": 17.8}, {"member": "H_i, S = 1/2", "note": "never the lowest charge. In PBEsol this coupling differs between the one k-point and a mesh by 16% of the larger.", "HSE06": 33.9, "DD-PBE0": 34.3, "r²SCAN": 36.6, "PBEsol": 38.0}, {"member": "Hf_Al, S = 1/2", "note": "never the lowest charge. In PBEsol this coupling differs between the one k-point and a mesh by 20% of the larger.", "HSE06": 32.4, "DD-PBE0": 32.7, "r²SCAN": 33.6, "PBEsol": 36.5}, {"member": "Li_Al, S = 1", "note": "another state is close", "HSE06": -14.8, "DD-PBE0": -14.7, "r²SCAN": -13.9, "PBEsol": -10.5}, {"member": "Mg_Al, S = 1/2", "HSE06": -28.6, "DD-PBE0": -28.3, "r²SCAN": -23.9, "PBEsol": -15.7}, {"member": "N_i, S = 1/2", "HSE06": 72.2, "DD-PBE0": 72.9, "r²SCAN": 72.8, "PBEsol": 70.7}, {"member": "O_N, S = 1/2", "note": "never the lowest charge. In PBEsol this coupling differs between the one k-point and a mesh by 14% of the larger.", "HSE06": 24.2, "DD-PBE0": 24.5, "r²SCAN": 25.2, "PBEsol": 27.5}, {"member": "S_N, S = 1/2", "note": "never the lowest charge", "HSE06": 38.4, "DD-PBE0": 38.6, "r²SCAN": 39.8}, {"member": "Si_Al, S = 1/2", "note": "never the lowest charge. In PBEsol this coupling differs between the one k-point and a mesh by 27% of the larger.", "HSE06": 13.9, "DD-PBE0": 14.1, "r²SCAN": 14.3, "PBEsol": 16.7}, {"member": "Ti_Al, S = 1/2", "note": "the PAW file's error in its metal's a is large", "HSE06": 22.9, "DD-PBE0": 23.2, "r²SCAN": 23.7, "PBEsol": 25.2}, {"member": "Zn_Al, S = 1/2", "HSE06": -26.5, "DD-PBE0": -26.3, "r²SCAN": -23.3, "PBEsol": -16.2}, {"member": "Zr_Al, S = 1/2", "note": "a small coupling of Zr is rough; the PAW file's error in its metal's a is large; never the lowest charge. In PBEsol this coupling differs between the one k-point and a mesh by 20% of the larger.", "HSE06": 21.7, "DD-PBE0": 21.9, "r²SCAN": 19.3, "PBEsol": 19.8}, {"member": "v_Al, S = 3/2", "note": "another state is close", "HSE06": -10.0, "DD-PBE0": -9.95, "r²SCAN": -9.89, "PBEsol": -8.12}, {"member": "v_N, S = 1/2", "HSE06": 130.0, "DD-PBE0": 130.0, "r²SCAN": 139.0, "PBEsol": 132.0}]}, {"quantity": "the principal hyperfine coupling of ¹⁴N, for the shell and along the axis where it's largest in HSE06, in MHz", "methods_and_checks": ["These are calculated by DFT in VASP, in HSE06, a dielectric-dependent PBE0, r²SCAN and PBEsol, all at HSE06's static structure, with no spin–orbit coupling. Even in the hybrids, a small isotropic part can be off by tens of per cent or more for that reason, as each record's tests on radicals show. Each cell has one k-point. For the same spin density a coupling goes as 1/S. Against measured couplings, HSE06's median error in size was 7% for nuclei other than transition-metal guests' own, which passed our check, and 39% for those, which missed it: d³ and d⁵ ions were too small, and the d⁷ and d⁸ ions of Co, Ni and Cu too large."], "members": [{"member": "Be_Al, S = 1/2", "HSE06": 92.9, "DD-PBE0": 92.2, "r²SCAN": 111.0, "PBEsol": 70.3}, {"member": "C_N, S = 1/2", "HSE06": 12.9, "DD-PBE0": 12.8, "r²SCAN": 14.5, "PBEsol": 11.4}, {"member": "Ca_Al, S = 1/2", "HSE06": 96.2, "DD-PBE0": 95.4, "r²SCAN": 112.0, "PBEsol": 68.3}, {"member": "Ge_Al, S = 1/2", "note": "never the lowest charge", "HSE06": 138.0, "DD-PBE0": 137.0, "r²SCAN": 139.0, "PBEsol": 119.0}, {"member": "H_i, S = 1/2", "note": "never the lowest charge", "HSE06": 21.2, "DD-PBE0": 21.1, "r²SCAN": 23.2, "PBEsol": 19.1}, {"member": "Hf_Al, S = 1/2", "note": "never the lowest charge", "HSE06": 54.8, "DD-PBE0": 55.0, "r²SCAN": 60.0, "PBEsol": 56.3}, {"member": "Li_Al, S = 1", "note": "another state is close", "HSE06": 45.4, "DD-PBE0": 45.0, "r²SCAN": 54.3, "PBEsol": 33.8}, {"member": "Mg_Al, S = 1/2", "HSE06": 78.5, "DD-PBE0": 77.5, "r²SCAN": 80.7}, {"member": "N_i, S = 1/2", "HSE06": 81.9, "DD-PBE0": 80.9, "r²SCAN": 96.0, "PBEsol": 63.7}, {"member": "O_N, S = 1/2", "note": "never the lowest charge", "HSE06": 40.4, "DD-PBE0": 40.5, "r²SCAN": 44.3, "PBEsol": 39.1}, {"member": "S_N, S = 1/2", "note": "never the lowest charge", "HSE06": 60.2, "DD-PBE0": 60.3, "r²SCAN": 64.6, "PBEsol": 59.2}, {"member": "Si_Al, S = 1/2", "note": "never the lowest charge", "HSE06": 118.0, "DD-PBE0": 118.0, "r²SCAN": 121.0, "PBEsol": 102.0}, {"member": "Ti_Al, S = 1/2", "note": "the PAW file's error in its metal's a is large", "HSE06": -3.65, "DD-PBE0": -3.62, "r²SCAN": -1.68, "PBEsol": -3.3}, {"member": "Zn_Al, S = 1/2", "HSE06": 76.3, "DD-PBE0": 75.3, "r²SCAN": 83.4, "PBEsol": 48.4}, {"member": "Zr_Al, S = 1/2", "note": "a small coupling of Zr is rough; the PAW file's error in its metal's a is large; never the lowest charge. In PBEsol this coupling differs between the one k-point and a mesh by 28% of the larger.", "HSE06": 5.53, "DD-PBE0": 5.58, "r²SCAN": 8.49, "PBEsol": 11.3}, {"member": "v_Al, S = 3/2", "note": "another state is close", "HSE06": 34.3, "DD-PBE0": 34.0, "r²SCAN": 41.0, "PBEsol": 27.8}, {"member": "v_N, S = 1/2", "HSE06": 24.8, "DD-PBE0": 24.9, "r²SCAN": 26.6, "PBEsol": 24.3}]}]}